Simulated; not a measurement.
{"subject": "Diffusion of O as an interstitial along the coincidence interface of IrAl(110) with Ta-terminated WC-type TaN(0001)", "series": ["Interstitials diffusing along the coincidence interface of IrAl(110) with Ta-terminated WC-type TaN(0001), in which the moving element changes", "Diffusion of O as an interstitial along interfaces of IrAl (CsCl type), in which the liner or cap changes"], "method": "Plane-wave PAW r²SCAN, at a cutoff of 570 eV, with no spin–orbit coupling, zero-point energy, tunnelling or entropy. The periodic cell has 220 sites and one defect, 9.9 Å from its images. Its size is fixed, as are the atoms at its second interface, 13.0 Å away through the IrAl and 11.1 Å on the other side. The perfect crystal's cell has 128 sites, and meshes that are about as dense. The perfect crystal's lowest form was also relaxed in r²SCAN in a cell of 432 sites. That changes its lowest energy by -0.19 eV in r²SCAN, and the segregation energies count from there. PBEsol and RPBE take r²SCAN's change. The perfect crystal's barriers are still the smaller cell's. A learned potential proposed the defect's forms and the hops between them, some of several atoms at once, from 4.5 Å into the IrAl, where heights are negative, to 1.0 Å beyond the interface. The guest wasn't tried on the sites of the TaN or inside that, where it may lie lower. An optimiser of ours then relaxed on r²SCAN's forces the forms that might be lowest, and the forms and saddles of the lowest routes, aiming at 0.03 eV/Å, on 4 k-points and with a Gaussian smearing of 0.25 eV. Those runs had no spin. Hops in which atoms pass from site to site in a ring round the cell, or that take an antisite about half its width from the rest of the defect, were left out. Each relaxed hop was traced from end to end, in steps that move no atom by more than about 1 Å, so a short one may have no points but its ends and its top. No frequencies were calculated. Each energy is a single point on 21 k-points, with a search for lower electronic states, extrapolated from a smearing of 0.15 eV. There the program solves a few k-points and interpolates to the rest, and the search's trials take a coarser mesh. The other methods are such single points on r²SCAN's deciding structures, on 21 k-points, scaled to their own volume of IrAl: PBEsol (510 eV, lengths × 0.9984) and RPBE (510 eV, lengths × 1.0128). Lengths, charges and moments are r²SCAN's. A route is a chain of hops that carries O on without end, at least partly along the named direction, and its migration barrier is its highest point over that defect's lowest form. Each migration barrier counts from the lowest state in its own cell, so where the interface binds the mover it can have a higher one than the crystal and still carry more.", "known_errors": "In random cases without a gap, a second search, twice as hard and on another potential, changed the easiest direction's value by 0.03 eV on average (2% of the mean value), and by over 0.1 eV in 4 of 32, and the other direction's by 0.02 eV on average (1% of the mean value), and by over 0.1 eV in 3 of 32. In tests, mostly of metals' grain boundaries, a new search in a cell of about twice the area changed the easiest direction's value by 0.15 eV on average (8% of the mean value), and by over 0.1 eV in 7 of 12, and the other direction's by 0.13 eV on average (6% of the mean value), and by over 0.1 eV in 3 of 11. One ordered boundary or interface at 0 K isn't a real one, which is more disordered and has many routes. Perfect IrAl is barely stable against vacancies, and in r²SCAN slightly unstable. ", "lab_check": "This sort missed its lab check, of activation energies along wires' interfaces. Differences between liners or caps were off by 0.39 eV, or 128% of their measured size. Real liners and caps are often amorphous, and ours are crystals.", "clean_interface": {"method": "r²SCAN", "surface_cells_of_wire_and_partner": [9, 16], "angle_between_their_shortest_lattice_vectors_deg": 5.9, "wire_strain_percent": 0, "partner_principal_strains_percent": [-0.4, -4.2], "wire_thickness_A": 13.0, "partner_thickness_A": 11.1, "wire_atoms_in_a_full_layer": 18, "wire_atoms_added_at_the_interface": 0, "wires_outer_layers": [{"atoms": 18, "spacing_from_the_partners_first_layer_A": 2.38}], "pairs_across_the_interface": {"Al-N": {"shortest_A": 3.87}, "Al-Ta": {"shortest_A": 2.74, "within_3.49_A": {"pairs_per_nm2": 24.5, "mean_A": 2.96}}, "Ir-N": {"shortest_A": 3.82}, "Ir-Ta": {"shortest_A": 2.73, "within_3.73_A": {"pairs_per_nm2": 27.2, "mean_A": 3.01}}}, "work_of_separation_J_m2": 4.76, "work_of_parting_one_layer_within_the_wire_J_m2": 3.9, "found_by": "learned potentials' searches over translations and the number of the wire's formula units, with the lowest forms relaxed in r²SCAN. The orientation and termination were chosen, and the interface was kept sharp."}, "in_the_perfect_crystal": [{"defect": "O as an interstitial", "searched": {"PET-MAD": {"starts": 19, "forms": 1, "paths": 17}, "r²SCAN": {"forms": 1, "paths": 2, "further_tops_looked_at": 1}}, "forms": [{"form": "A", "O": {"neighbours_A": {"Al": [1.8, 1.8], "Ir": [2.0, 2.01]}, "next_atom_beyond_those_A": 2.67, "Voronoi_volume_A3": 9.0, "Bader_charge_e": -1.49}, "over_the_lowest_form_eV": {"r²SCAN": 0.0}}], "main_hops": [{"hop": 1, "between_forms": ["A", "A"], "atoms_that_move_A": [["O", 1.12]], "O_at_the_top": {"neighbours_A": {"Al": [1.74, 1.74]}, "next_atom_beyond_those_A": 2.11, "Voronoi_volume_A3": 9.5, "Bader_charge_e": -1.51}, "top_over_its_two_ends_eV": {"r²SCAN": [0.26, 0.26]}, "top_over_the_lowest_form_eV": {"r²SCAN": 0.26}}, {"hop": 2, "between_forms": ["A", "A"], "atoms_that_move_A": [["O", 1.0]], "O_at_the_top": {"neighbours_A": {"Al": [1.8, 2.08, 2.09], "Ir": [1.97, 1.97]}, "next_atom_beyond_those_A": 2.62, "Voronoi_volume_A3": 8.7, "Bader_charge_e": -1.53}, "top_over_its_two_ends_eV": {"r²SCAN": [0.26, 0.26]}, "top_over_the_lowest_form_eV": {"r²SCAN": 0.26}}], "lowest_route_in_any_direction": {"hops_in_a_repeat": 4, "repeat_A": 2.99, "highest_hop": 2, "migration_barrier_eV": {"r²SCAN": 0.26, "PBEsol": 0.29, "RPBE": 0.25}}}], "at_the_interface": [{"defect": "O as an interstitial", "searched": {"PET-MAD": {"starts": 224, "forms": 67, "paths": 217}, "r²SCAN": {"forms": 22, "paths": 22, "further_tops_looked_at": 5}}, "forms": [{"form": "A", "O": {"height_A": 0.2, "neighbours_A": {"Al": [1.73], "Ta": [1.98, 2.0, 2.02]}, "next_atom_beyond_those_A": 2.53, "Voronoi_volume_A3": 10.2, "Bader_charge_e": -1.47}, "over_the_lowest_form_eV": {"r²SCAN": 0.0}}, {"form": "B", "O": {"height_A": 0.22, "neighbours_A": {"Al": [1.72], "Ta": [1.97, 2.0, 2.0]}, "next_atom_beyond_those_A": 2.51, "Voronoi_volume_A3": 10.2, "Bader_charge_e": -1.46}, "over_the_lowest_form_eV": {"r²SCAN": 0.09}}, {"form": "C", "O": {"height_A": 0.18, "neighbours_A": {"Al": [1.74], "Ta": [1.99, 1.99, 2.04]}, "next_atom_beyond_those_A": 2.54, "Voronoi_volume_A3": 10.0}, "over_the_lowest_form_eV": {"r²SCAN": 0.18}}, {"form": "D", "O": {"height_A": 0.22, "neighbours_A": {"Al": [1.72], "Ta": [1.97, 1.99, 2.0]}, "next_atom_beyond_those_A": 2.5, "Voronoi_volume_A3": 10.1, "Bader_charge_e": -1.46}, "over_the_lowest_form_eV": {"r²SCAN": 0.34}}, {"form": "E", "O": {"height_A": 0.15, "neighbours_A": {"Al": [1.77], "Ta": [2.0, 2.0, 2.06]}, "next_atom_beyond_those_A": 2.55, "Voronoi_volume_A3": 9.9}, "over_the_lowest_form_eV": {"r²SCAN": 0.58}}, {"form": "F", "O": {"height_A": 0.19, "neighbours_A": {"Al": [1.74], "Ta": [1.96, 1.99, 2.03]}, "next_atom_beyond_those_A": 2.51, "Voronoi_volume_A3": 9.9, "Bader_charge_e": -1.46}, "over_the_lowest_form_eV": {"r²SCAN": 0.71}}, {"form": "G", "O": {"height_A": 0.37, "neighbours_A": {"Al": [1.81], "Ta": [1.96, 1.97, 2.11]}, "next_atom_beyond_those_A": 2.74, "Voronoi_volume_A3": 10.2, "Bader_charge_e": -1.49}, "over_the_lowest_form_eV": {"r²SCAN": 0.76}}, {"form": "H", "O": {"height_A": 0.04, "neighbours_A": {"Al": [1.87], "Ta": [2.0, 2.02, 2.21], "Ir": [2.16]}, "next_atom_beyond_those_A": 2.64, "Voronoi_volume_A3": 9.9}, "over_the_lowest_form_eV": {"r²SCAN": 1.2}}, {"form": "I", "O": {"height_A": 0.35, "neighbours_A": {"Al": [1.82], "Ta": [1.96, 1.96, 2.15]}, "next_atom_beyond_those_A": 2.73, "Voronoi_volume_A3": 10.2, "Bader_charge_e": -1.49}, "over_the_lowest_form_eV": {"r²SCAN": 1.27}}, {"form": "J", "O": {"height_A": 0.44, "neighbours_A": {"Al": [1.83], "Ta": [1.93, 1.96, 2.04]}, "next_atom_beyond_those_A": 2.75, "Voronoi_volume_A3": 10.2, "Bader_charge_e": -1.48}, "over_the_lowest_form_eV": {"r²SCAN": 1.36}}, {"form": "K", "O": {"height_A": 0.42, "neighbours_A": {"Al": [1.85], "Ta": [1.93, 1.94, 2.08]}, "next_atom_beyond_those_A": 2.71, "Voronoi_volume_A3": 9.9, "Bader_charge_e": -1.48}, "over_the_lowest_form_eV": {"r²SCAN": 1.85}}, {"form": "L", "O": {"height_A": 0.2, "neighbours_A": {"Ir": [1.96], "Ta": [1.96, 2.01, 2.02]}, "next_atom_beyond_those_A": 2.51, "Voronoi_volume_A3": 10.0, "Bader_charge_e": -1.31}, "over_the_lowest_form_eV": {"r²SCAN": 2.15}}, {"form": "M", "O": {"height_A": 0.4, "neighbours_A": {"Ta": [1.96, 1.97, 1.98], "Ir": [2.02]}, "next_atom_beyond_those_A": 2.61, "Voronoi_volume_A3": 10.0, "Bader_charge_e": -1.33}, "over_the_lowest_form_eV": {"r²SCAN": 2.39}}, {"form": "N", "O": {"height_A": -0.66, "neighbours_A": {"Al": [1.77], "Ta": [2.03], "Ir": [2.07, 2.09]}, "next_atom_beyond_those_A": 2.71, "Voronoi_volume_A3": 10.4}, "over_the_lowest_form_eV": {"r²SCAN": 2.41}}], "main_hops": [{"hop": 1, "between_forms": ["G", "E"], "atoms_that_move_A": [["O", 1.71]], "O_at_the_top": {"height_A": -0.04, "neighbours_A": {"Al": [1.93, 2.12], "Ta": [2.0, 2.09]}, "next_atom_beyond_those_A": 2.41, "Voronoi_volume_A3": 9.8, "Bader_charge_e": -1.51}, "top_over_its_two_ends_eV": {"r²SCAN": [1.16, 1.34]}, "top_over_the_lowest_form_eV": {"r²SCAN": 1.92}}, {"hop": 2, "between_forms": ["I", "C"], "atoms_that_move_A": [["O", 1.73]], "O_at_the_top": {"height_A": 0.02, "neighbours_A": {"Al": [2.0, 2.03], "Ta": [2.01, 2.04]}, "next_atom_beyond_those_A": 2.54, "Voronoi_volume_A3": 9.7, "Bader_charge_e": -1.54}, "top_over_its_two_ends_eV": {"r²SCAN": [0.79, 1.88]}, "top_over_the_lowest_form_eV": {"r²SCAN": 2.06}}, {"hop": 3, "between_forms": ["A", "N"], "atoms_that_move_A": [["O", 1.63]], "O_at_the_top": {"height_A": -0.48, "neighbours_A": {"Al": [1.74], "Ta": [1.99], "Ir": [2.1, 2.3]}, "next_atom_beyond_those_A": 2.55, "Voronoi_volume_A3": 10.8, "Bader_charge_e": -1.4}, "top_over_its_two_ends_eV": {"r²SCAN": [2.51, 0.1]}, "top_over_the_lowest_form_eV": {"r²SCAN": 2.51}}, {"hop": 4, "between_forms": ["N", "H"], "atoms_that_move_A": [["O", 1.84]], "O_at_the_top": {"height_A": -0.3, "neighbours_A": {"Ta": [2.05, 2.25], "Ir": [2.07, 2.09], "Al": [2.22]}, "next_atom_beyond_those_A": 2.53, "Voronoi_volume_A3": 10.2}, "top_over_its_two_ends_eV": {"r²SCAN": [0.47, 1.67]}, "top_over_the_lowest_form_eV": {"r²SCAN": 2.87}}], "lowest_route_along_[001]": {"hops_in_a_repeat": 10, "repeat_A": {"[001]": 8.98, "[1-10]": 4.23}, "highest_hop": 4, "migration_barrier_eV": {"r²SCAN": 2.87, "PBEsol": 2.46, "RPBE": 2.53}}, "lowest_route_along_[1-10]": {"hops_in_a_repeat": 10, "repeat_A": {"[001]": 8.98, "[1-10]": 4.23}, "highest_hop": 4, "migration_barrier_eV": {"r²SCAN": 2.87, "PBEsol": 2.46, "RPBE": 2.53}}}], "result": {"in the perfect crystal": {"migration_barrier_eV": {"r²SCAN": 0.26, "PBEsol": 0.29, "RPBE": 0.25}}, "along [001]": {"migration_barrier_eV": {"r²SCAN": 2.87, "PBEsol": 2.46, "RPBE": 2.53}}, "along [1-10]": {"migration_barrier_eV": {"r²SCAN": 2.87, "PBEsol": 2.46, "RPBE": 2.53}}, "segregation_energy_eV_negative_if_bound": {"r²SCAN": -3.61, "PBEsol": -3.33, "RPBE": -3.15}, "easiest_top_over_the_lowest_state_in_the_perfect_crystal_eV": {"r²SCAN": -0.74, "PBEsol": -0.86, "RPBE": -0.62}, "easiest_direction_less_the_perfect_crystal_eV": {"r²SCAN": 2.61, "PBEsol": 2.17, "RPBE": 2.29}, "agreement": "The methods agree on the sign. In r²SCAN, PBEsol and RPBE the migration barrier is higher along the interface. They span 0.44 eV, or 17% of the largest.", "with_the_segregation_energy_counted": {"about": "That difference plus the segregation energy is the change in the activation energy of the flux that this defect carries, while it's dilute and in equilibrium with the perfect crystal. A strongly bound one soon fills its sites, and then gains less. Another defect may carry more.", "easiest_direction_less_the_perfect_crystal_eV": {"r²SCAN": -1.0, "PBEsol": -1.16, "RPBE": -0.86}, "agreement": "The methods agree on the sign. In r²SCAN, PBEsol and RPBE that flux has a lower activation energy along the interface. They span 0.30 eV, or 26% of the largest."}, "log10_rates": {"about": "The common logarithm of (kT/h) exp(−E/kT), per second, with that migration barrier as E. The prefactor is assumed, and entropies and correlation are left out, so it may be off by a few powers of ten. It's for a defect that is already there.", "at_100_C": {"easiest direction": {"r²SCAN": -25.9, "PBEsol": -20.3, "RPBE": -21.3, "spread": 5.6}, "perfect crystal": {"r²SCAN": 9.4, "PBEsol": 9.0, "RPBE": 9.5, "spread": 0.5}}, "at_400_C": {"easiest direction": {"r²SCAN": -8.3, "PBEsol": -5.3, "RPBE": -5.8, "spread": 3.0}, "perfect crystal": {"r²SCAN": 11.2, "PBEsol": 11.0, "RPBE": 11.3, "spread": 0.3}}}}, "structures": {"of": "O as an interstitial, at the interface, relaxed in r²SCAN", "cell_A": [[8.9807, 4.2335, 0.0], [-8.9807, 8.4671, 0.0], [-0.5475, 1.3397, 24.128]], "interface_at_z_A": 12.06, "symbols": "Ir Al Ir Al Ir Al Ir Al Ir Al Ir Al Ir Al Ir Al Ir Al N N N N N N N N N N N N N N N N Ta Ta Ta Ta Ta Ta Ta Ta Ta Ta Ta Ta Ta Ta Ta Ta Ir Al Ir Al Ir Al Ir Al Ir Al Ir Al Ir Al Ir Al Ir Al Ir Al Ir Al Ir Al Ir Al Ir Al Ir Al Ir Al Ir Al Ir Al Ir Al Ir Al Ir Al Ir Al Ir Al Ir Al Ir Al Ir Al Ir Al Ir Al Ir Al Ir Al Ir Al Ir Al Ir Al Ir Al Ir Al Ir Al Ir Al Ir Al Ir Al Ir Al Ir Al Ir Al Ir Al Ir Al Ir Al Ta Ta Ta Ta Ta Ta Ta Ta Ta Ta Ta Ta Ta Ta Ta Ta N N N N N N N N N N N N N N N N Ta Ta Ta Ta Ta Ta Ta Ta Ta Ta Ta Ta Ta Ta Ta Ta N N N N N N N N N N N N N N N N Ta Ta Ta Ta Ta Ta Ta Ta Ta Ta Ta Ta Ta Ta Ta Ta O", "lowest_form_A": [[-6.64, 8.97, 0.27], [3.87, 2.61, 0.28], [-3.8, 4.73, 0.18], [-2.27, 6.85, 0.22], [-3.69, 8.99, 0.25], [-2.15, 11.09, 0.26], [8.36, 4.71, 0.3], [0.87, 2.57, 0.29], [-0.78, 4.68, 0.17], [0.72, 6.83, 0.22], [-0.74, 9.01, 0.24], [0.79, 11.09, 0.25], [2.31, 4.66, 0.25], [3.76, 6.8, 0.23], [2.21, 8.99, 0.21], [-5.24, 6.85, 0.24], [5.35, 4.68, 0.31], [-2.18, 2.55, 0.26], [-1.95, 5.71, 20.5], [-3.05, 8.35, 20.5], [1.94, 2.75, 20.56], [0.83, 5.42, 20.51], [-0.24, 8.09, 20.49], [-1.38, 10.71, 20.54], [-4.21, 10.96, 20.55], [3.62, 5.14, 20.52], [2.54, 7.82, 20.5], [1.43, 10.46, 20.53], [6.43, 4.88, 20.53], [5.32, 7.54, 20.53], [-4.74, 5.98, 20.51], [-5.87, 8.61, 20.51], [0.28, 13.1, 20.53], [-0.87, 3.03, 20.56], [-3.43, 4.99, 21.98], [-4.5, 7.65, 21.97], [0.4, 1.99, 22.04], [-0.69, 4.71, 21.98], [-1.68, 7.38, 21.95], [-2.86, 9.98, 22.02], [-5.72, 10.21, 22.03], [2.09, 4.4, 21.99], [1.09, 7.09, 21.97], [-0.03, 9.74, 22.0], [4.91, 4.15, 22.01], [3.82, 6.78, 22.0], [2.78, 9.49, 21.99], [-7.35, 7.91, 21.99], [-1.23, 12.38, 22.0], [6.56, 6.49, 22.03], [2.31, 2.58, 2.43], [3.79, 4.7, 2.35], [-3.71, 6.83, 2.38], [-2.2, 8.94, 2.37], [-3.68, 11.05, 2.45], [6.8, 4.7, 2.39], [-0.7, 2.58, 2.4], [0.78, 4.7, 2.3], [-0.73, 6.82, 2.36], [0.78, 8.94, 2.34], [-0.7, 11.06, 2.44], [-8.17, 8.94, 2.4], [2.27, 6.82, 2.36], [3.76, 8.93, 2.32], [-6.7, 6.84, 2.42], [-5.18, 8.94, 2.39], [5.27, 6.82, 2.38], [-2.23, 4.69, 2.3], [2.28, 4.7, 4.48], [3.78, 6.82, 4.47], [-3.7, 8.93, 4.51], [-2.2, 11.05, 4.53], [5.28, 4.7, 4.5], [-2.21, 2.59, 4.48], [-0.71, 4.7, 4.46], [0.78, 6.82, 4.46], [-0.71, 8.93, 4.5], [0.79, 11.05, 4.52], [8.28, 4.71, 4.52], [0.79, 2.59, 4.5], [2.28, 8.94, 4.48], [-5.2, 6.82, 4.5], [-6.69, 8.94, 4.53], [3.79, 2.59, 4.52], [-3.71, 4.7, 4.46], [-2.21, 6.82, 4.47], [2.29, 6.82, 6.57], [3.79, 8.94, 6.58], [-3.71, 11.05, 6.63], [6.76, 4.7, 6.61], [5.28, 6.82, 6.58], [-2.2, 4.7, 6.57], [-0.71, 6.82, 6.56], [0.79, 8.94, 6.6], [-0.71, 11.05, 6.63], [-8.2, 8.93, 6.63], [-0.71, 2.58, 6.6], [0.79, 4.71, 6.58], [-6.7, 6.82, 6.62], [-5.19, 8.93, 6.6], [2.28, 2.59, 6.62], [3.78, 4.7, 6.6], [-3.7, 6.82, 6.59], [-2.21, 8.93, 6.62], [2.3, 8.92, 8.67], [-5.2, 6.81, 8.76], [5.27, 4.72, 8.72], [-2.2, 2.6, 8.74], [-3.68, 4.7, 8.65], [-2.19, 6.82, 8.72], [-0.71, 8.91, 8.68], [0.76, 11.02, 8.82], [8.23, 4.7, 8.73], [0.76, 2.61, 8.75], [-0.7, 4.73, 8.64], [0.81, 6.82, 8.7], [-6.68, 8.93, 8.68], [3.76, 2.59, 8.78], [2.29, 4.72, 8.69], [3.8, 6.83, 8.72], [-3.72, 8.93, 8.71], [-2.24, 11.03, 8.8], [-6.68, 6.74, 10.87], [-5.24, 8.91, 10.88], [5.29, 6.87, 10.87], [-2.16, 4.75, 10.84], [-3.65, 6.79, 10.8], [-2.22, 8.86, 10.84], [-0.88, 10.92, 10.94], [-8.15, 8.97, 10.6], [-0.76, 2.72, 10.86], [0.79, 4.75, 10.86], [-0.63, 6.83, 10.82], [0.86, 8.91, 10.81], [2.21, 2.66, 10.89], [3.75, 4.74, 10.88], [2.34, 6.85, 10.85], [3.87, 8.94, 10.82], [-3.82, 11.07, 10.92], [6.71, 4.72, 10.9], [-3.52, 4.94, 13.24], [-4.58, 7.59, 13.26], [0.53, 2.12, 13.28], [-0.67, 4.71, 13.24], [-1.85, 7.28, 13.23], [-2.87, 10.02, 13.26], [-5.63, 10.31, 13.26], [2.19, 4.48, 13.26], [0.96, 7.01, 13.21], [-0.13, 9.74, 13.25], [5.04, 4.22, 13.29], [3.82, 6.77, 13.22], [2.66, 9.43, 13.25], [-7.28, 7.87, 13.35], [-1.16, 12.38, 13.37], [6.67, 6.54, 13.23], [-1.99, 5.67, 14.72], [-3.09, 8.34, 14.73], [1.99, 2.8, 14.73], [0.84, 5.42, 14.72], [-0.3, 8.05, 14.7], [-1.39, 10.72, 14.76], [-4.18, 11.01, 14.74], [3.67, 5.17, 14.74], [2.5, 7.78, 14.69], [1.41, 10.45, 14.74], [6.48, 4.91, 14.77], [5.33, 7.52, 14.7], [-4.79, 5.94, 14.72], [-5.86, 8.62, 14.76], [-8.67, 8.88, 14.79], [-0.82, 3.04, 14.72], [-3.46, 4.97, 16.16], [-4.57, 7.62, 16.17], [0.48, 2.08, 16.19], [-0.65, 4.71, 16.16], [-1.78, 7.35, 16.16], [-2.89, 10.01, 16.18], [-5.69, 10.28, 16.18], [2.16, 4.45, 16.17], [1.03, 7.09, 16.15], [-0.08, 9.73, 16.17], [4.97, 4.19, 16.19], [3.84, 6.83, 16.16], [2.72, 9.47, 16.16], [-7.37, 7.89, 16.2], [-1.2, 12.39, 16.21], [6.65, 6.57, 16.17], [-1.96, 5.68, 17.61], [-3.08, 8.34, 17.62], [1.97, 2.78, 17.64], [0.84, 5.42, 17.62], [-0.27, 8.07, 17.61], [-1.39, 10.71, 17.64], [-4.2, 10.98, 17.64], [3.65, 5.16, 17.63], [2.53, 7.8, 17.61], [1.41, 10.45, 17.63], [6.46, 4.9, 17.65], [5.33, 7.54, 17.62], [-4.76, 5.95, 17.62], [-5.88, 8.6, 17.64], [-8.69, 8.87, 17.65], [-0.84, 3.04, 17.64], [-3.45, 4.98, 19.07], [-4.57, 7.63, 19.07], [0.47, 2.06, 19.1], [-0.65, 4.71, 19.08], [-1.76, 7.36, 19.06], [-2.89, 10.01, 19.09], [-5.7, 10.27, 19.1], [2.15, 4.44, 19.09], [1.04, 7.1, 19.06], [-0.08, 9.74, 19.08], [4.96, 4.18, 19.1], [3.84, 6.83, 19.08], [2.73, 9.48, 19.07], [-7.38, 7.89, 19.1], [-1.21, 12.38, 19.1], [6.64, 6.56, 19.09], [-8.61, 8.87, 12.27]], "top_of_the_easiest_route_A": [[-6.64, 8.97, 0.27], [3.87, 2.61, 0.28], [-3.8, 4.73, 0.18], [-2.27, 6.85, 0.22], [-3.69, 8.99, 0.25], [-2.15, 11.09, 0.26], [8.36, 4.71, 0.3], [0.87, 2.57, 0.29], [-0.78, 4.68, 0.17], [0.72, 6.83, 0.22], [-0.74, 9.01, 0.24], [0.79, 11.09, 0.25], [2.31, 4.66, 0.25], [3.76, 6.8, 0.23], [2.21, 8.99, 0.21], [-5.24, 6.85, 0.24], [5.35, 4.68, 0.31], [-2.18, 2.55, 0.26], [-1.95, 5.71, 20.5], [-3.05, 8.35, 20.5], [1.94, 2.75, 20.56], [0.83, 5.42, 20.51], [-0.24, 8.09, 20.49], [-1.38, 10.71, 20.54], [-4.21, 10.96, 20.55], [3.62, 5.14, 20.52], [2.54, 7.82, 20.5], [1.43, 10.46, 20.53], [6.43, 4.88, 20.53], [5.32, 7.54, 20.53], [-4.74, 5.98, 20.51], [-5.87, 8.61, 20.51], [0.28, 13.1, 20.53], [-0.87, 3.03, 20.56], [-3.43, 4.99, 21.98], [-4.5, 7.65, 21.97], [0.4, 1.99, 22.04], [-0.69, 4.71, 21.98], [-1.68, 7.38, 21.95], [-2.86, 9.98, 22.02], [-5.72, 10.21, 22.03], [2.09, 4.4, 21.99], [1.09, 7.09, 21.97], [-0.03, 9.74, 22.0], [4.91, 4.15, 22.01], [3.82, 6.78, 22.0], [2.78, 9.49, 21.99], [-7.35, 7.91, 21.99], [-1.23, 12.38, 22.0], [6.56, 6.49, 22.03], [2.31, 2.57, 2.43], [3.79, 4.69, 2.35], [-3.71, 6.82, 2.39], [-2.2, 8.94, 2.38], [-3.68, 11.04, 2.45], [6.8, 4.7, 2.39], [-0.7, 2.57, 2.4], [0.78, 4.69, 2.3], [-0.73, 6.81, 2.36], [0.78, 8.93, 2.35], [-0.69, 11.05, 2.45], [-8.17, 8.93, 2.41], [2.27, 6.81, 2.37], [3.76, 8.92, 2.32], [-6.69, 6.83, 2.42], [-5.18, 8.94, 2.4], [5.27, 6.81, 2.38], [-2.23, 4.69, 2.3], [2.28, 4.69, 4.48], [3.78, 6.8, 4.47], [-3.7, 8.92, 4.53], [-2.19, 11.04, 4.54], [5.28, 4.69, 4.51], [-2.2, 2.57, 4.48], [-0.71, 4.68, 4.47], [0.79, 6.8, 4.46], [-0.7, 8.92, 4.51], [0.79, 11.04, 4.53], [8.28, 4.69, 4.54], [0.79, 2.57, 4.5], [2.29, 8.92, 4.49], [-5.2, 6.8, 4.5], [-6.69, 8.92, 4.54], [3.79, 2.57, 4.52], [-3.7, 4.69, 4.47], [-2.2, 6.8, 4.47], [2.29, 6.81, 6.58], [3.8, 8.91, 6.59], [-3.72, 11.04, 6.63], [6.77, 4.68, 6.63], [5.28, 6.79, 6.58], [-2.19, 4.68, 6.57], [-0.7, 6.81, 6.58], [0.8, 8.92, 6.63], [-0.71, 11.03, 6.65], [-8.2, 8.91, 6.66], [-0.71, 2.55, 6.61], [0.79, 4.68, 6.58], [-6.69, 6.8, 6.63], [-5.21, 8.91, 6.64], [2.28, 2.56, 6.62], [3.78, 4.68, 6.6], [-3.68, 6.8, 6.59], [-2.19, 8.92, 6.64], [2.32, 8.9, 8.7], [-5.13, 6.78, 8.72], [5.25, 4.69, 8.71], [-2.2, 2.56, 8.73], [-3.66, 4.66, 8.65], [-2.16, 6.8, 8.72], [-0.69, 8.93, 8.75], [0.8, 11.01, 8.83], [8.24, 4.64, 8.78], [0.76, 2.56, 8.76], [-0.69, 4.68, 8.65], [0.81, 6.8, 8.71], [-6.72, 8.9, 8.78], [3.73, 2.56, 8.78], [2.28, 4.69, 8.68], [3.8, 6.8, 8.71], [-3.72, 8.91, 8.71], [-2.29, 11.02, 8.78], [-6.35, 6.68, 10.85], [-5.19, 8.9, 10.87], [5.29, 6.83, 10.87], [-2.13, 4.71, 10.85], [-3.55, 6.75, 10.79], [-2.22, 8.84, 10.86], [-1.15, 11.03, 10.98], [-8.31, 8.99, 10.87], [-0.77, 2.64, 10.88], [0.79, 4.71, 10.86], [-0.6, 6.78, 10.82], [0.92, 8.84, 10.83], [2.17, 2.61, 10.91], [3.71, 4.7, 10.87], [2.36, 6.79, 10.84], [3.94, 8.88, 10.84], [-3.91, 11.07, 10.92], [6.64, 4.73, 10.92], [-3.5, 4.94, 13.24], [-4.6, 7.57, 13.26], [0.53, 2.06, 13.24], [-0.66, 4.71, 13.25], [-1.85, 7.29, 13.22], [-2.87, 10.03, 13.26], [-5.64, 10.3, 13.25], [2.18, 4.48, 13.26], [0.95, 7.03, 13.2], [-0.14, 9.77, 13.25], [5.02, 4.22, 13.28], [3.82, 6.77, 13.22], [2.7, 9.42, 13.25], [-7.33, 7.93, 13.33], [-1.16, 12.44, 13.34], [6.68, 6.54, 13.24], [-1.98, 5.68, 14.72], [-3.09, 8.34, 14.72], [1.99, 2.8, 14.72], [0.84, 5.43, 14.72], [-0.3, 8.08, 14.68], [-1.4, 10.75, 14.75], [-4.19, 11.01, 14.74], [3.66, 5.17, 14.74], [2.51, 7.78, 14.7], [1.4, 10.46, 14.72], [6.49, 4.91, 14.76], [5.33, 7.52, 14.7], [-4.79, 5.94, 14.73], [-5.86, 8.63, 14.77], [-8.66, 8.89, 14.78], [-0.82, 3.04, 14.71], [-3.46, 4.97, 16.16], [-4.58, 7.63, 16.17], [0.48, 2.08, 16.18], [-0.65, 4.72, 16.16], [-1.78, 7.36, 16.15], [-2.89, 10.01, 16.18], [-5.69, 10.28, 16.18], [2.16, 4.46, 16.17], [1.03, 7.1, 16.15], [-0.09, 9.75, 16.16], [4.97, 4.19, 16.18], [3.84, 6.83, 16.16], [2.71, 9.47, 16.16], [-7.37, 7.9, 16.2], [-1.2, 12.4, 16.2], [6.65, 6.57, 16.17], [-1.96, 5.69, 17.61], [-3.08, 8.34, 17.61], [1.97, 2.78, 17.64], [0.84, 5.42, 17.62], [-0.28, 8.07, 17.61], [-1.4, 10.72, 17.63], [-4.2, 10.98, 17.64], [3.65, 5.16, 17.63], [2.53, 7.81, 17.61], [1.41, 10.45, 17.62], [6.46, 4.9, 17.65], [5.33, 7.54, 17.62], [-4.77, 5.95, 17.61], [-5.88, 8.6, 17.63], [-8.69, 8.87, 17.65], [-0.84, 3.04, 17.63], [-3.45, 4.98, 19.07], [-4.57, 7.63, 19.07], [0.47, 2.07, 19.1], [-0.65, 4.71, 19.08], [-1.76, 7.36, 19.06], [-2.89, 10.01, 19.09], [-5.7, 10.27, 19.1], [2.15, 4.44, 19.08], [1.04, 7.1, 19.06], [-0.08, 9.75, 19.08], [4.96, 4.18, 19.1], [3.84, 6.83, 19.08], [2.73, 9.48, 19.07], [-7.38, 7.89, 19.09], [-1.21, 12.39, 19.1], [6.64, 6.56, 19.09], [0.77, 11.18, 11.76]]}, "run_times": ["search for forms and paths on the learned potential PET-MAD (221 atoms): 4,732 s on 16 vCPUs (AMD EPYC).", "r²SCAN relaxations of forms, paths and saddles in the DFT code, 16 runs (221 atoms): 34 to 198 s each on one H100.", "force constants on the learned potential PET-MAD, from which DFT's optimiser starts, 14 runs (221 atoms): 79 to 311 s each on 8 vCPUs (AMD EPYC, Intel Xeon).", "search for forms and paths on the learned potential PET-MAD, 7 runs (129 to 221 atoms): 3 to 1,326 s each on 8 vCPUs (AMD EPYC, Intel Xeon).", "r²SCAN single point, with a search for lower electronic states, in the DFT code, 25 runs (129 to 433 atoms): 40 to 115 s each on one H100.", "PBEsol stresses of the perfect crystal, for its lattice, in the DFT code (2 atoms): 8 s on 16 vCPUs (AMD EPYC).", "PBEsol single point, with a search for lower electronic states, in the DFT code, 5 runs (220 to 221 atoms): 39 to 43 s each on one H100.", "RPBE stresses of the perfect crystal, for its lattice, in the DFT code (2 atoms): 8 s on 16 vCPUs (AMD EPYC).", "RPBE single point, with a search for lower electronic states, in the DFT code, 5 runs (220 to 221 atoms): 38 to 48 s each on one H100.", "r²SCAN single point, with a search for lower electronic states, in the DFT code (220 atoms): 68 s on one H200.", "r²SCAN relaxations of forms, paths and saddles in the DFT code, 3 runs (129 atoms): 381 to 1,153 s each on 8 vCPUs (AMD EPYC, Intel Xeon).", "r²SCAN single point, with a search for lower electronic states, in the DFT code, 4 runs (128 to 129 atoms): 238 to 603 s each on 16 vCPUs (AMD EPYC, AMD EPYC 9755, AMD EPYC 9R45).", "PBEsol single point, with a search for lower electronic states, in the DFT code, 4 runs (128 to 129 atoms): 93 to 308 s each on 16 vCPUs (AMD EPYC, Intel Xeon).", "RPBE single point, with a search for lower electronic states, in the DFT code, 4 runs (128 to 129 atoms): 81 to 113 s each on 16 vCPUs (AMD EPYC).", "r²SCAN relaxation (129 atoms): 156 s on 8 vCPUs (AMD EPYC).", "r²SCAN relaxation (433 atoms): 26 s on one H100."]}